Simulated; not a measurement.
{"formula": "RaPa2S5", "space_group": "I4/mcm", "property": "phonon spectrum", "method": {"name": "harmonic phonons by finite displacements in r²SCAN+rVV10", "program": "Our DFT code for the forces and phonopy 4.13 for the interpolation, with our own scripts for the force constants and sums", "known_error": "In our tests of r²SCAN, 11 of 136 crystals with a measured structure had an imaginary mode, and in 7 crystals whose lowest mode was at 20i to 73i cm⁻¹, VASP's lay within 9 cm⁻¹ of it."}, "notes": ["The force constants are from frozen waves at 4 distinct wavevectors, on a superlattice that is at least 15 Å across.", "The electrons are smeared by 0.15 eV, which weakens any anomaly that comes from the Fermi surface.", "The zone's boundary is listed only where a wave doubles the cell.", "The k-points can move a metal's low modes far: in our tests a denser mesh raised one by half in one metal, and made a large imaginary one real in another.", "The spectrum is that of this magnetic state, and weak moments that the real metal lacks could hide an instability.", "The dispersion's lines are in the reciprocal axes of the conventional cell, and run from Γ up to the wave that doubles the primitive cell. A point with * is interpolated, which is least sure for the lowest branches, and can make a real mode imaginary.", "A negative frequency is an imaginary one.", "Wavevectors q are in the reciprocal axes of the conventional cell.", "The vibrations are calculated without spin–orbit coupling, which can shift them with such heavy atoms.", "The remaining notes are on the crystal's structure and ground state.", "Nearly all the compounds of Ra from which the hull is built are copies of like elements' compounds, so a missing competing phase is likelier than usual.", "Few compounds of Pa have been made, so a missing competing phase is likelier than usual.", "A partly filled 5f shell has several states in r²SCAN, and a calculation can end in one that is up to 0.1 eV per atom above the lowest, with another gap and another ranking of the magnetic orders.", "r²SCAN puts the filled 5f levels of protactinium too high and the empty ones too low, which can close a gap, and then makes its magnetic order unreliable.", "r²SCAN+rVV10 can give a metal moments that are too large, or that the real one lacks, and can choose the wrong order."], "caution": "Some of these results are doubtful; see the notes after them.", "structure": {"cell": {"a": 7.55, "c": 13.914}, "sites": [["Ra", "4a", 0, 0, 0.25], ["Pa", "8h", 0.1586, 0.6586, 0], ["S", "4c", 0, 0, 0], ["S", "16l", 0.1471, 0.6471, 0.3745]], "relaxed_in": "r²SCAN+rVV10", "starting_structure": "a guess, made by putting other elements into another crystal's structure, with its cell estimated from like compounds, by learned potentials and a fit to DFT's volumes"}, "values": {"has_imaginary_modes": true, "most_imaginary_frequency_cm-1": -37, "most_imaginary_at": "q = (1/2, 1/2, 0)", "highest_frequency_cm-1": 312, "optical_frequencies_at_gamma_cm-1": [37, 37, 56, 56, 62, 66, 66, 72, 78, 82, 82, 85, 106, 116, 120, 128, 162, 162, 167, 176, 180, 180, 182, 182, 196, 202, 207, 209, 209, 219, 237, 237, 240, 245, 247, 247, 252, 282, 282, 286, 294, 295, 295, 300, 303], "frequencies_at_zone_boundary_cm-1": {"q = (1/2, 1/2, 0)": [-37, -26, 50, 53, 58, 59, 61, 61, 64, 67, 68, 75, 77, 89, 95, 101, 124, 125, 135, 137, 150, 151, 175, 178, 185, 187, 202, 202, 211, 218, 220, 224, 227, 232, 236, 237, 248, 252, 256, 261, 262, 272, 280, 281, 286, 294, 307, 312], "q = (0, 0, 1)": [36, 36, 37, 37, 55, 58, 58, 66, 66, 69, 72, 73, 73, 77, 78, 100, 108, 119, 129, 162, 162, 172, 175, 175, 178, 184, 184, 195, 208, 208, 212, 216, 226, 237, 240, 240, 244, 244, 244, 256, 279, 283, 284, 284, 295, 295, 306, 309], "q = (1/2, 0, 1/2)": [39, 39, 51, 51, 60, 60, 67, 67, 69, 69, 77, 77, 78, 78, 89, 89, 111, 111, 138, 138, 174, 174, 177, 177, 181, 181, 193, 193, 198, 198, 216, 216, 232, 232, 242, 242, 248, 248, 256, 256, 269, 269, 289, 289, 292, 292, 306, 306]}, "dispersion_cm-1": {"(ζ, 0, 0)": {"ζ = 0": [0, 0, 0, 37, 37, 56, 56, 62, 66, 66, 72, 78, 82, 82, 85, 106, 116, 120, 128, 162, 162, 167, 176, 180, 180, 182, 182, 196, 202, 207, 209, 209, 219, 237, 237, 240, 245, 247, 247, 253, 282, 282, 286, 294, 295, 295, 300, 303], "ζ = 1/2*": [40, 44, 46, 53, 56, 59, 61, 71, 71, 73, 77, 78, 78, 79, 84, 91, 111, 111, 136, 141, 172, 174, 177, 178, 180, 181, 194, 195, 195, 203, 213, 218, 230, 235, 242, 243, 246, 251, 256, 256, 267, 271, 287, 289, 292, 296, 302, 308], "ζ = 1": [36, 36, 37, 37, 55, 58, 58, 66, 66, 69, 72, 73, 73, 77, 78, 100, 108, 119, 129, 162, 162, 172, 175, 175, 178, 184, 184, 195, 208, 208, 212, 216, 226, 237, 240, 240, 244, 244, 244, 256, 279, 283, 284, 284, 295, 295, 306, 309]}, "(ζ, ζ, 0)": {"ζ = 0": [0, 0, 0, 37, 37, 56, 56, 62, 66, 66, 72, 78, 82, 82, 85, 106, 116, 120, 128, 162, 162, 167, 176, 180, 180, 182, 182, 196, 202, 207, 209, 209, 219, 237, 237, 240, 245, 247, 247, 253, 282, 282, 286, 294, 295, 295, 300, 303], "ζ = 1/4*": [-15, 32, 49, 53, 53, 55, 56, 64, 69, 69, 74, 78, 80, 82, 86, 98, 112, 124, 128, 149, 157, 171, 180, 180, 181, 183, 188, 196, 206, 210, 211, 213, 222, 236, 243, 246, 247, 248, 250, 251, 272, 283, 283, 289, 289, 290, 306, 308], "ζ = 1/2": [-37, -26, 50, 53, 58, 59, 61, 61, 64, 67, 68, 75, 77, 89, 95, 101, 124, 125, 135, 137, 150, 151, 175, 178, 185, 187, 202, 202, 211, 218, 220, 224, 227, 232, 236, 237, 248, 252, 256, 261, 262, 272, 280, 281, 286, 294, 307, 312]}, "(0, 0, ζ)": {"ζ = 0": [0, 0, 0, 37, 37, 56, 56, 62, 66, 66, 72, 78, 82, 82, 85, 106, 116, 120, 128, 162, 162, 167, 176, 180, 180, 182, 182, 196, 202, 207, 209, 209, 219, 237, 237, 240, 245, 247, 247, 253, 282, 282, 286, 294, 295, 295, 300, 303], "ζ = 1/2*": [23, 23, 35, 37, 37, 60, 60, 64, 64, 65, 72, 78, 79, 79, 83, 103, 111, 119, 129, 163, 163, 169, 176, 177, 177, 184, 184, 196, 208, 208, 209, 210, 223, 238, 238, 238, 246, 246, 249, 249, 282, 283, 283, 288, 295, 295, 303, 307], "ζ = 1": [36, 36, 37, 37, 55, 58, 58, 66, 66, 69, 72, 73, 73, 77, 78, 100, 108, 119, 129, 162, 162, 172, 175, 175, 178, 184, 184, 195, 208, 208, 212, 216, 226, 237, 240, 240, 244, 244, 244, 256, 279, 283, 284, 284, 295, 295, 306, 309]}}, "density_of_states": {"bin_width_cm-1": 20, "percent_of_modes": [1, 3, 9, 15, 6, 3, 4, 3, 7, 8, 8, 6, 11, 4, 9, 4], "percent_imaginary": 0.6}, "mean_frequency_cm-1": null, "zero_point_energy_meV_per_atom": null, "vibrational_entropy_J_per_K_mol_atoms": null, "isochoric_heat_capacity_J_per_K_mol_atoms": null}, "ground_state": {"method": "r²SCAN+rVV10", "program": "our DFT code", "energy_above_hull_meV_per_atom": 0, "magnetic_order": "ferromagnetic", "kind_of_order_is_decided_in_this_method": false}, "notes_on_the_results": {"notes": ["The imaginary modes weren't calculated again with more k-points, although too few can make one where the bands are steep.", "There are imaginary modes at 1 of the 4 wavevectors that were calculated. The lowest calculated mode is 37i cm⁻¹ at q = (1/2, 1/2, 0). It has 77% of its kinetic energy on Pa and 15% on S, and moves the atoms mostly perpendicular to c. Pa moves furthest. So in r²SCAN the crystal would distort at 0 K, but that functional can invent such a mode in a magnetic metal. In our test it gave a stable ferromagnet (hcp Co) a mode of about 250i cm⁻¹ in two codes, where PBEsol has a real one at 266 cm⁻¹.", "The sums over the modes don't count as values, since they need every mode to be real. With every imaginary mode, which is 0.6% of all, taken as a real one of the same size, the sums over the zone give a mean frequency of 168 cm⁻¹, a zero-point energy of 31.3 meV per atom, and at 298 K an entropy of 35.6 and a heat capacity of 23.3 J/(K·mol of atoms).", "It's calculated as a metal, without LO–TO splitting, so if the real crystal has a gap, the top of each band of modes may be too low.", "The forces are those of its calculated ferromagnetic order at 0 K.", "The remaining notes are on the crystal's structure and ground state.", "The ground state's moments on protactinium are the spins alone, without the orbital moments that spin–orbit coupling brings. The real moments on protactinium, and their order, may be quite different, or they may vanish.", "The magnetic order is undecided, since the lowest states are too close to rank with confidence.", "Spin–orbit coupling takes the ground state's density of states at the Fermi level from 0.21 to 0.47 per eV per atom."]}, "run_times": {"this_property": ["Our DFT code, r²SCAN+rVV10 single point, 36 runs (spin-polarised): from 2.5 min (16 atoms, 128 k-points) to 84 min (32 atoms, 64 k-points) on 16 vCPUs, summing to 15 h.", "phonopy, phonon spectrum and thermal properties from given force constants (16 atoms): 1 s on 4 vCPUs (AMD EPYC).", "phonopy, phonon density of states from given force constants (16 atoms): 1 s on 4 vCPUs (AMD EPYC).", "phonopy, phonon dispersion from given force constants (16 atoms): 1 s on 4 vCPUs (AMD EPYC).", "Together these used 236 vCPU-hours."]}}